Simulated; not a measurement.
{"formula": "Y3Al3Sn2", "space_group": "Cmcm", "property": "plasma frequency and Fermi velocity", "method": {"name": "r²SCAN", "program": "The DFT code and BoltzTraP2 26.3.1", "known_error": "In our tests on 28 metals, its plasma frequencies missed the measured ones by 13% in the median and were mostly too high, most of all in the magnets Fe and FeSn, at 1.7 and 2.6 times the measured."}, "notes": ["BoltzTraP2 interpolated the bands from 707 irreducible k-points. The sums over the Fermi surface are at 300 K, without spin–orbit coupling. The plasma frequency is Drude's, unscreened. All electrons are taken to have one mean free path λ, which isn't calculated. Correlations that make electrons heavier are left out."], "caution": "The crystal's structure or ground state is in some doubt; see the notes after the results.", "values": {"plasma_frequency_eV": 2.84, "rms_fermi_velocity_1e5_m_per_s": 3.97, "resistivity_times_mean_free_path_1e-16_ohm_m2": 25.7, "lowest_plasma_frequency_eV": 2.21, "highest_plasma_frequency_eV": 3.44, "resistivity_times_mean_free_path_along_best_axis_1e-16_ohm_m2": 17.7, "resistivity_times_mean_free_path_along_worst_axis_1e-16_ohm_m2": 40.5}, "structure": {"cell": {"a": 4.43, "b": 11.195, "c": 15.265}, "sites": [["Y", "4c", 0, 0.1567, 0.25], ["Y", "8f", 0, 0.436, 0.1132], ["Al", "4c", 0, 0.8857, 0.25], ["Al", "8f", 0, 0.106, 0.0386], ["Sn", "8f", 0, 0.2754, 0.6086]], "relaxed_in": "r²SCAN", "starting_structure": "a guess, made by putting other elements into a known structure and scaling its cell"}, "ground_state": {"method": "r²SCAN", "program": "dft", "energy_above_hull_meV_per_atom": 104, "magnetic_order": "none"}, "notes_on_the_results": {"notes": ["The plasma frequency is 3.44 eV along c, 2.74 along b and 2.21 along a, with a root mean square of 2.84. On their own k-mesh, these sums have 0.46 states per eV and atom at the Fermi level.", "The resistivity times λ is 17.7 × 10⁻¹⁶ Ω m² along c, 28.0 along b and 40.5 along a, with a harmonic mean of 25.7.", "The remaining notes are on the crystal's structure and ground state.", "The crystal's relaxation moved far from the starting structure."]}, "run_times": {"this_property": ["r²SCAN single point with band energies, 7 runs (16 atoms, 180 k-points): from 15 s (bands at 54 k-points) to 46 s (bands at 707 k-points) on 16 vCPUs, summing to 3.0 min.", "BoltzTraP2, band interpolation and Boltzmann transport, 4 runs (16 atoms, 9 bands): from 2 s (54 irreducible k-points) to 6 s (707 irreducible k-points) on 4 vCPUs (AMD EPYC), summing to 15 s.", "Together these used 50 vCPU-minutes."]}}